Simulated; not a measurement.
{"series": "Thermal ALD from Ir(EtCp)(chd) and H2", "what_changes": "the film or its face", "about": "These values are gathered from the members' own records, and the series may have further members that aren't given here. A pair of members is compared in the methods that have both. The methods disagree on it if two put it in opposite orders, each by more than any stated margin, and it's otherwise too close to tell if one is within that margin. Signs are counted likewise. A percentage is null where the mean size is within the margin. Agreement between methods doesn't show that they're right.", "quantities": [{"quantity": "the lowest temperature at which the film grows, limited or not, in K", "methods_and_checks": ["Our own mean-field simulations of thermal ALD on one face of the film, every 25 °C from 50 to 650 °C, with rate constants from plane-wave DFT: rev-vdW-DF2's structures and vibrations, and each functional's single points. Doses are 10 Pa of the precursor for 2 s and 100 Pa of each co-reactant for 10 s. optB88-vdW is close kin to rev-vdW-DF2, and RPBE has no dispersion, which can give a molecule a false barrier to landing. The model has only the film's own surface and buries free carbon only where a quantity says so, so it can miss the decomposition that ends a real window. It assumes that by-products never return, so that an uphill cycle can run, that a dose of Si or B limits itself, and that just one layer of a compound film can react in a cycle, and mixes freely. It also assumes that H and a co-reactant's own species don't crowd the precursor's, though in DFT's layers they do. Many windows rest on that, so a note gives rev-vdW-DF2's value with shared crowding where it differs. Each cycle has its own list of steps, whose choice can change a carbon-bearing precursor's growth hundreds of times, and decide whether there is any. A full layer can jam, since a step's products need their whole size in it, which can give a false lack of growth. Growth can be very sensitive to those sizes: making one residue 7% smaller cut one cycle's a hundredfold, and giving fragments that differ only in H their own sizes, in place of one, moved some onsets by over 200 K, in several functionals alike. Growth counts as the film's where it's near its composition, the precursor doesn't go on depositing with its residues, and no one foreign solid stays favoured, with over one atom a nm² of its foreign elements on the face, through all the doses (in unlimited growth, the precursor's) of the last cycle, or of most of the last ones where they swing. One usually is after some dose, so a real film may be impure. Growth doesn't count as self-limited where a longer dose of the precursor, or of a co-reactant with Al or Zn, was found to raise the deposit steeply, to several layers. All four functionals put every checked deposition from a halide, a carbonyl or RuO4 too far uphill, by about half of its enthalpy's mean size, so a lack of growth, or etching, may be false even where they agree. This model missed our pass mark against published processes (70% of each outcome right, and temperatures within 50 K, better than guessing their median and 75% in order). So did an earlier version, whose cases guided its changes. It ran at its own doses, on flat faces, and is fitted to no case, but wasn't built blind to any. Growth counted, self-limited or not, at any temperature that the paper tried, unless one foreign solid stayed favoured. The figures are rev-vdW-DF2's. Its new cases are too few for a pass. Of 6 processes that grew the metal, it grew it in 3, but all of those are just old cases with one more dose. In 6 that grew an oxide or a nitride, it grew no metal, but nothing else either. For 7 precursors, its temperatures of decomposition were a mean 219 K from the published ones (42% of the absolute temperature; +162 K with its sign), or 120 K (23%; +40 K) if their carbon can become graphite, against 85 K for guessing their median. Many of the published ones are only upper bounds, and one is disputed. On the old cases, which are no test of the changes, it grew the metal in 19 of the 24 that did (RPBE in 4, and rev-vdW-DF2 in 2 if every adsorbate crowds every other), and wrongly in 3 of the 11 that didn't. It was off by 78 K (16%; +58 K) in 18 lowest reported temperatures of growth, against 47 K for guessing, and by 267 K (50%; +255 K) in 8 of decomposition, or 126 K (24%; +37 K) with graphite, against 86 K. Temperatures outside 50 to 650 °C count as those ends, and without graphite 9 of the 15 precursors didn't decompose below 650 °C. Most of the processes that grew the metal burn the ligands of Ru, Rh or Ir, and none confirms the model's growth from a chloride, or of a silicide or an aluminide. The model also missed our pass mark on published processes for Co, Cu, Ni, Pt, W and four nitrides, with no silicide or aluminide among them. They were listed beforehand, but the model was then changed after runs on closely related cycles, and a few weren't calculated. In rev-vdW-DF2 it grew the metal in 13 of 15 that did (7 if every adsorbate crowds every other, and 4 in RPBE), though two of those were only a Cu precursor's own decomposition. The count stayed at 13 until more of nitrogen's steps were added, which made it 14, but that came after these results had been seen, so the gain is no test. It grew the metal in just 2 of 12 more that had been set aside as poorer tests. It grew a conducting nitride in 2 of 10 that did, and only from 450 °C. Of 28 that gave an oxide, another nitride or nothing, it wrongly grew the conductor in 11 (4 with that crowding), and nothing in 14. With O₂ or O₃ as the only co-reactant, all 12 processes of Co, Cu, Ni and W really gave oxides, but it gave the metal in 7. It was off by a mean 122 K (23% of the absolute temperature; +89 K with its sign) in 11 lowest reported temperatures of growth, most of all on the nitrides, against 79 K for guessing their median. In 11 temperatures of decomposition, many only bounds and none on Cu or Ni, it was off by 264 K (51%; +264 K), or 135 K (26%; +84 K) with graphite, against 66 K. Those figures count as 650 °C the 2 that didn't grow below that, and the 7 that didn't decompose (1 with graphite)."], "members": [{"member": "Ir(100)", "note": "None up to 923 K in RPBE. With shared crowding, 673 K. At 350 °C rev-vdW-DF2 favours solid C after Ir(EtCp)(chd), by 0.88 eV an atom. The model keeps such atoms on top, for another dose to remove, so a real film may be less pure, or that solid. The precursor's carbon has no sink in the model's main runs, so any that stays shuts the face, and limits the growth by assumption. A lack of deposition by the precursor alone, or a window's upper end, is therefore no sign that it's stable. In the other limit, if its carbon can also become graphite with no barrier, which may be too easy, the precursor alone first goes on depositing at 300 °C in rev-vdW-DF2. Only bare C atoms and chains become graphite, so any other fragments can jam the face, and delay that by over 100 K.", "rev-vdW-DF2": 548.0, "r²SCAN+rVV10": 598.0, "optB88-vdW": 523.0}, {"member": "Ir(111)", "note": "None up to 923 K in rev-vdW-DF2, optB88-vdW and RPBE. The cycles already deposit from 598 K in rev-vdW-DF2 (solid C) and 598 K in optB88-vdW (solid C), and only the favouring of that solid keeps this from counting. How much of it would form wasn't calculated. The precursor's carbon has no sink in the model's main runs, so any that stays shuts the face, and limits the growth by assumption. A lack of deposition by the precursor alone, or a window's upper end, is therefore no sign that it's stable. In the other limit, if its carbon can also become graphite with no barrier, which may be too easy, the precursor alone first goes on depositing at 350 °C in rev-vdW-DF2. Only bare C atoms and chains become graphite, so any other fragments can jam the face, and delay that by over 100 K.", "r²SCAN+rVV10": 598.0}, {"member": "Ir(211)", "note": "Perhaps lower in r²SCAN+rVV10. With shared crowding, 348 K. The cycles already deposit from 323 K in rev-vdW-DF2 (solid C) and 323 K in optB88-vdW (solid C), and only the favouring of that solid keeps this from counting. How much of it would form wasn't calculated. At 250 °C rev-vdW-DF2 favours solid C after Ir(EtCp)(chd), by 0.80 eV an atom. The model keeps such atoms on top, for another dose to remove, so a real film may be less pure, or that solid. At 525 to 575 °C in rev-vdW-DF2 the deposit rises in step with the precursor's dose, though the precursor alone deposits almost nothing. That run has only the shared steps, and may crowd the precursor's own O, N or Si differently, so either result may be false. In the model all sites are alike, and each fragment and top has the best place that was found, so on this face every site can act as the step's edge, and the terraces have no paths of their own. As the precursor lands, a ligand already lets go of much of its hold on the metal, so its binding includes that, and its first barriers aren't those of the whole molecule. Whether a search finds such a form is partly chance, and can make similar precursors' binding differ by over 2 eV. The precursor's carbon has no sink in the model's main runs, so any that stays shuts the face, and limits the growth by assumption. A lack of deposition by the precursor alone, or a window's upper end, is therefore no sign that it's stable. In the other limit, if its carbon can also become graphite with no barrier, which may be too easy, the precursor alone first goes on depositing at 50 °C in rev-vdW-DF2. Only bare C atoms and chains become graphite, so any other fragments can jam the face, and delay that by over 100 K. Growth counts as self-limited at 75 to 500 °C in rev-vdW-DF2; 175 to 400 °C in optB88-vdW; 450 to 650 °C in RPBE, though it's unlimited at a lower temperature. Only thresholds tell the two apart, so it may still rise in step with the dose. ", "rev-vdW-DF2": 373.0, "r²SCAN+rVV10": 323.0, "optB88-vdW": 498.0, "RPBE": 398.0}], "agreement": {"margin": 25.0, "all methods but RPBE": {"on_each_member's_sign": {"agree": 2, "disagree": 0}, "on_each_pair's_order": {"agree": 0, "disagree": 0, "too_close_to_tell": 1}}, "all methods": {"on_each_member's_sign": {"agree": 2, "disagree": 0}, "on_each_pair's_order": {"agree": 0, "disagree": 0, "too_close_to_tell": 1}}, "rev-vdW-DF2 against r²SCAN+rVV10": {"on_each_member's_sign": {"agree": 2, "disagree": 0}, "on_each_pair's_order": {"agree": 1, "disagree": 0}, "mean_difference": 0.0, "mean_absolute_difference_as_percent_of_the_mean_size": 10.9, "mean_absolute_difference_in_changes_between_members_as_percent_of_their_mean_size": 36.4}, "optB88-vdW against r²SCAN+rVV10": {"on_each_member's_sign": {"agree": 2, "disagree": 0}, "on_each_pair's_order": {"agree": 0, "disagree": 0, "too_close_to_tell": 1}, "mean_difference": 50.0, "mean_absolute_difference_as_percent_of_the_mean_size": 27.1, "mean_absolute_difference_in_changes_between_members_as_percent_of_their_mean_size": 90.9}}}, {"quantity": "the lowest temperature at which one dose of the precursor by itself leaves a C atom a nm² in broken ligands, in K", "methods_and_checks": ["Our own mean-field simulations of thermal ALD on one face of the film, every 25 °C from 50 to 650 °C, with rate constants from plane-wave DFT: rev-vdW-DF2's structures and vibrations, and each functional's single points. Doses are 10 Pa of the precursor for 2 s and 100 Pa of each co-reactant for 10 s. optB88-vdW is close kin to rev-vdW-DF2, and RPBE has no dispersion, which can give a molecule a false barrier to landing. The model has only the film's own surface and buries free carbon only where a quantity says so, so it can miss the decomposition that ends a real window. It assumes that by-products never return, so that an uphill cycle can run, that a dose of Si or B limits itself, and that just one layer of a compound film can react in a cycle, and mixes freely. It also assumes that H and a co-reactant's own species don't crowd the precursor's, though in DFT's layers they do. Many windows rest on that, so a note gives rev-vdW-DF2's value with shared crowding where it differs. Each cycle has its own list of steps, whose choice can change a carbon-bearing precursor's growth hundreds of times, and decide whether there is any. A full layer can jam, since a step's products need their whole size in it, which can give a false lack of growth. Growth can be very sensitive to those sizes: making one residue 7% smaller cut one cycle's a hundredfold, and giving fragments that differ only in H their own sizes, in place of one, moved some onsets by over 200 K, in several functionals alike. Growth counts as the film's where it's near its composition, the precursor doesn't go on depositing with its residues, and no one foreign solid stays favoured, with over one atom a nm² of its foreign elements on the face, through all the doses (in unlimited growth, the precursor's) of the last cycle, or of most of the last ones where they swing. One usually is after some dose, so a real film may be impure. Growth doesn't count as self-limited where a longer dose of the precursor, or of a co-reactant with Al or Zn, was found to raise the deposit steeply, to several layers. All four functionals put every checked deposition from a halide, a carbonyl or RuO4 too far uphill, by about half of its enthalpy's mean size, so a lack of growth, or etching, may be false even where they agree. This model missed our pass mark against published processes (70% of each outcome right, and temperatures within 50 K, better than guessing their median and 75% in order). So did an earlier version, whose cases guided its changes. It ran at its own doses, on flat faces, and is fitted to no case, but wasn't built blind to any. Growth counted, self-limited or not, at any temperature that the paper tried, unless one foreign solid stayed favoured. The figures are rev-vdW-DF2's. Its new cases are too few for a pass. Of 6 processes that grew the metal, it grew it in 3, but all of those are just old cases with one more dose. In 6 that grew an oxide or a nitride, it grew no metal, but nothing else either. For 7 precursors, its temperatures of decomposition were a mean 219 K from the published ones (42% of the absolute temperature; +162 K with its sign), or 120 K (23%; +40 K) if their carbon can become graphite, against 85 K for guessing their median. Many of the published ones are only upper bounds, and one is disputed. On the old cases, which are no test of the changes, it grew the metal in 19 of the 24 that did (RPBE in 4, and rev-vdW-DF2 in 2 if every adsorbate crowds every other), and wrongly in 3 of the 11 that didn't. It was off by 78 K (16%; +58 K) in 18 lowest reported temperatures of growth, against 47 K for guessing, and by 267 K (50%; +255 K) in 8 of decomposition, or 126 K (24%; +37 K) with graphite, against 86 K. Temperatures outside 50 to 650 °C count as those ends, and without graphite 9 of the 15 precursors didn't decompose below 650 °C. Most of the processes that grew the metal burn the ligands of Ru, Rh or Ir, and none confirms the model's growth from a chloride, or of a silicide or an aluminide. The model also missed our pass mark on published processes for Co, Cu, Ni, Pt, W and four nitrides, with no silicide or aluminide among them. They were listed beforehand, but the model was then changed after runs on closely related cycles, and a few weren't calculated. In rev-vdW-DF2 it grew the metal in 13 of 15 that did (7 if every adsorbate crowds every other, and 4 in RPBE), though two of those were only a Cu precursor's own decomposition. The count stayed at 13 until more of nitrogen's steps were added, which made it 14, but that came after these results had been seen, so the gain is no test. It grew the metal in just 2 of 12 more that had been set aside as poorer tests. It grew a conducting nitride in 2 of 10 that did, and only from 450 °C. Of 28 that gave an oxide, another nitride or nothing, it wrongly grew the conductor in 11 (4 with that crowding), and nothing in 14. With O₂ or O₃ as the only co-reactant, all 12 processes of Co, Cu, Ni and W really gave oxides, but it gave the metal in 7. It was off by a mean 122 K (23% of the absolute temperature; +89 K with its sign) in 11 lowest reported temperatures of growth, most of all on the nitrides, against 79 K for guessing their median. In 11 temperatures of decomposition, many only bounds and none on Cu or Ni, it was off by 264 K (51%; +264 K), or 135 K (26%; +84 K) with graphite, against 66 K. Those figures count as 650 °C the 2 that didn't grow below that, and the 7 that didn't decompose (1 with graphite)."], "members": [{"member": "Ir(100)", "note": "None up to 923 K in RPBE. Perhaps lower in rev-vdW-DF2, r²SCAN+rVV10 and optB88-vdW. The precursor's carbon has no sink in the model's main runs, so any that stays shuts the face, and limits the growth by assumption. A lack of deposition by the precursor alone, or a window's upper end, is therefore no sign that it's stable. In the other limit, if its carbon can also become graphite with no barrier, which may be too easy, the precursor alone first goes on depositing at 300 °C in rev-vdW-DF2. Only bare C atoms and chains become graphite, so any other fragments can jam the face, and delay that by over 100 K.", "rev-vdW-DF2": 323.0, "r²SCAN+rVV10": 323.0, "optB88-vdW": 323.0}, {"member": "Ir(111)", "note": "None up to 923 K in RPBE. Perhaps lower in rev-vdW-DF2, r²SCAN+rVV10 and optB88-vdW. The precursor's carbon has no sink in the model's main runs, so any that stays shuts the face, and limits the growth by assumption. A lack of deposition by the precursor alone, or a window's upper end, is therefore no sign that it's stable. In the other limit, if its carbon can also become graphite with no barrier, which may be too easy, the precursor alone first goes on depositing at 350 °C in rev-vdW-DF2. Only bare C atoms and chains become graphite, so any other fragments can jam the face, and delay that by over 100 K.", "rev-vdW-DF2": 323.0, "r²SCAN+rVV10": 323.0, "optB88-vdW": 323.0}, {"member": "Ir(211)", "note": "Perhaps lower in rev-vdW-DF2, r²SCAN+rVV10, optB88-vdW and RPBE. At 525 to 575 °C in rev-vdW-DF2 the deposit rises in step with the precursor's dose, though the precursor alone deposits almost nothing. That run has only the shared steps, and may crowd the precursor's own O, N or Si differently, so either result may be false. In the model all sites are alike, and each fragment and top has the best place that was found, so on this face every site can act as the step's edge, and the terraces have no paths of their own. As the precursor lands, a ligand already lets go of much of its hold on the metal, so its binding includes that, and its first barriers aren't those of the whole molecule. Whether a search finds such a form is partly chance, and can make similar precursors' binding differ by over 2 eV. The precursor's carbon has no sink in the model's main runs, so any that stays shuts the face, and limits the growth by assumption. A lack of deposition by the precursor alone, or a window's upper end, is therefore no sign that it's stable. In the other limit, if its carbon can also become graphite with no barrier, which may be too easy, the precursor alone first goes on depositing at 50 °C in rev-vdW-DF2. Only bare C atoms and chains become graphite, so any other fragments can jam the face, and delay that by over 100 K.", "rev-vdW-DF2": 323.0, "r²SCAN+rVV10": 323.0, "optB88-vdW": 323.0, "RPBE": 323.0}], "agreement": {"margin": 25.0, "all methods but RPBE": {"on_each_member's_sign": {"agree": 3, "disagree": 0}, "on_each_pair's_order": {"agree": 0, "disagree": 0, "too_close_to_tell": 3}}, "all methods": {"on_each_member's_sign": {"agree": 3, "disagree": 0}, "on_each_pair's_order": {"agree": 0, "disagree": 0, "too_close_to_tell": 3}}, "r²SCAN+rVV10 against rev-vdW-DF2": {"on_each_member's_sign": {"agree": 3, "disagree": 0}, "on_each_pair's_order": {"agree": 0, "disagree": 0, "too_close_to_tell": 3}, "mean_difference": 0.0, "mean_absolute_difference_as_percent_of_the_mean_size": 0.0, "mean_absolute_difference_in_changes_between_members_as_percent_of_their_mean_size": null}, "optB88-vdW against rev-vdW-DF2": {"on_each_member's_sign": {"agree": 3, "disagree": 0}, "on_each_pair's_order": {"agree": 0, "disagree": 0, "too_close_to_tell": 3}, "mean_difference": 0.0, "mean_absolute_difference_as_percent_of_the_mean_size": 0.0, "mean_absolute_difference_in_changes_between_members_as_percent_of_their_mean_size": null}}}, {"quantity": "the lowest temperature at which the precursor by itself goes on depositing if its carbon can also become graphite with no barrier, in K", "methods_and_checks": ["Our own mean-field simulations of thermal ALD on one face of the film, every 25 °C from 50 to 650 °C, with rate constants from plane-wave DFT: rev-vdW-DF2's structures and vibrations, and each functional's single points. Doses are 10 Pa of the precursor for 2 s and 100 Pa of each co-reactant for 10 s. optB88-vdW is close kin to rev-vdW-DF2, and RPBE has no dispersion, which can give a molecule a false barrier to landing. The model has only the film's own surface and buries free carbon only where a quantity says so, so it can miss the decomposition that ends a real window. It assumes that by-products never return, so that an uphill cycle can run, that a dose of Si or B limits itself, and that just one layer of a compound film can react in a cycle, and mixes freely. It also assumes that H and a co-reactant's own species don't crowd the precursor's, though in DFT's layers they do. Many windows rest on that, so a note gives rev-vdW-DF2's value with shared crowding where it differs. Each cycle has its own list of steps, whose choice can change a carbon-bearing precursor's growth hundreds of times, and decide whether there is any. A full layer can jam, since a step's products need their whole size in it, which can give a false lack of growth. Growth can be very sensitive to those sizes: making one residue 7% smaller cut one cycle's a hundredfold, and giving fragments that differ only in H their own sizes, in place of one, moved some onsets by over 200 K, in several functionals alike. Growth counts as the film's where it's near its composition, the precursor doesn't go on depositing with its residues, and no one foreign solid stays favoured, with over one atom a nm² of its foreign elements on the face, through all the doses (in unlimited growth, the precursor's) of the last cycle, or of most of the last ones where they swing. One usually is after some dose, so a real film may be impure. Growth doesn't count as self-limited where a longer dose of the precursor, or of a co-reactant with Al or Zn, was found to raise the deposit steeply, to several layers. All four functionals put every checked deposition from a halide, a carbonyl or RuO4 too far uphill, by about half of its enthalpy's mean size, so a lack of growth, or etching, may be false even where they agree. This model missed our pass mark against published processes (70% of each outcome right, and temperatures within 50 K, better than guessing their median and 75% in order). So did an earlier version, whose cases guided its changes. It ran at its own doses, on flat faces, and is fitted to no case, but wasn't built blind to any. Growth counted, self-limited or not, at any temperature that the paper tried, unless one foreign solid stayed favoured. The figures are rev-vdW-DF2's. Its new cases are too few for a pass. Of 6 processes that grew the metal, it grew it in 3, but all of those are just old cases with one more dose. In 6 that grew an oxide or a nitride, it grew no metal, but nothing else either. For 7 precursors, its temperatures of decomposition were a mean 219 K from the published ones (42% of the absolute temperature; +162 K with its sign), or 120 K (23%; +40 K) if their carbon can become graphite, against 85 K for guessing their median. Many of the published ones are only upper bounds, and one is disputed. On the old cases, which are no test of the changes, it grew the metal in 19 of the 24 that did (RPBE in 4, and rev-vdW-DF2 in 2 if every adsorbate crowds every other), and wrongly in 3 of the 11 that didn't. It was off by 78 K (16%; +58 K) in 18 lowest reported temperatures of growth, against 47 K for guessing, and by 267 K (50%; +255 K) in 8 of decomposition, or 126 K (24%; +37 K) with graphite, against 86 K. Temperatures outside 50 to 650 °C count as those ends, and without graphite 9 of the 15 precursors didn't decompose below 650 °C. Most of the processes that grew the metal burn the ligands of Ru, Rh or Ir, and none confirms the model's growth from a chloride, or of a silicide or an aluminide. The model also missed our pass mark on published processes for Co, Cu, Ni, Pt, W and four nitrides, with no silicide or aluminide among them. They were listed beforehand, but the model was then changed after runs on closely related cycles, and a few weren't calculated. In rev-vdW-DF2 it grew the metal in 13 of 15 that did (7 if every adsorbate crowds every other, and 4 in RPBE), though two of those were only a Cu precursor's own decomposition. The count stayed at 13 until more of nitrogen's steps were added, which made it 14, but that came after these results had been seen, so the gain is no test. It grew the metal in just 2 of 12 more that had been set aside as poorer tests. It grew a conducting nitride in 2 of 10 that did, and only from 450 °C. Of 28 that gave an oxide, another nitride or nothing, it wrongly grew the conductor in 11 (4 with that crowding), and nothing in 14. With O₂ or O₃ as the only co-reactant, all 12 processes of Co, Cu, Ni and W really gave oxides, but it gave the metal in 7. It was off by a mean 122 K (23% of the absolute temperature; +89 K with its sign) in 11 lowest reported temperatures of growth, most of all on the nitrides, against 79 K for guessing their median. In 11 temperatures of decomposition, many only bounds and none on Cu or Ni, it was off by 264 K (51%; +264 K), or 135 K (26%; +84 K) with graphite, against 66 K. Those figures count as 650 °C the 2 that didn't grow below that, and the 7 that didn't decompose (1 with graphite)."], "members": [{"member": "Ir(100)", "note": "No temperature can be given in RPBE. The precursor's carbon has no sink in the model's main runs, so any that stays shuts the face, and limits the growth by assumption. A lack of deposition by the precursor alone, or a window's upper end, is therefore no sign that it's stable. In the other limit, if its carbon can also become graphite with no barrier, which may be too easy, the precursor alone first goes on depositing at 300 °C in rev-vdW-DF2. Only bare C atoms and chains become graphite, so any other fragments can jam the face, and delay that by over 100 K.", "rev-vdW-DF2": 573.0, "r²SCAN+rVV10": 623.0, "optB88-vdW": 573.0}, {"member": "Ir(111)", "note": "No temperature can be given in RPBE. The precursor's carbon has no sink in the model's main runs, so any that stays shuts the face, and limits the growth by assumption. A lack of deposition by the precursor alone, or a window's upper end, is therefore no sign that it's stable. In the other limit, if its carbon can also become graphite with no barrier, which may be too easy, the precursor alone first goes on depositing at 350 °C in rev-vdW-DF2. Only bare C atoms and chains become graphite, so any other fragments can jam the face, and delay that by over 100 K.", "rev-vdW-DF2": 623.0, "r²SCAN+rVV10": 673.0, "optB88-vdW": 623.0}, {"member": "Ir(211)", "note": "Perhaps lower in rev-vdW-DF2 and optB88-vdW. At 525 to 575 °C in rev-vdW-DF2 the deposit rises in step with the precursor's dose, though the precursor alone deposits almost nothing. That run has only the shared steps, and may crowd the precursor's own O, N or Si differently, so either result may be false. In the model all sites are alike, and each fragment and top has the best place that was found, so on this face every site can act as the step's edge, and the terraces have no paths of their own. As the precursor lands, a ligand already lets go of much of its hold on the metal, so its binding includes that, and its first barriers aren't those of the whole molecule. Whether a search finds such a form is partly chance, and can make similar precursors' binding differ by over 2 eV. The precursor's carbon has no sink in the model's main runs, so any that stays shuts the face, and limits the growth by assumption. A lack of deposition by the precursor alone, or a window's upper end, is therefore no sign that it's stable. In the other limit, if its carbon can also become graphite with no barrier, which may be too easy, the precursor alone first goes on depositing at 50 °C in rev-vdW-DF2. Only bare C atoms and chains become graphite, so any other fragments can jam the face, and delay that by over 100 K.", "rev-vdW-DF2": 323.0, "r²SCAN+rVV10": 748.0, "optB88-vdW": 323.0, "RPBE": 398.0}], "agreement": {"margin": 25.0, "all methods but RPBE": {"on_each_member's_sign": {"agree": 3, "disagree": 0}, "on_each_pair's_order": {"agree": 1, "disagree": 2}}, "all methods": {"on_each_member's_sign": {"agree": 3, "disagree": 0}, "on_each_pair's_order": {"agree": 1, "disagree": 2}}, "r²SCAN+rVV10 against rev-vdW-DF2": {"on_each_member's_sign": {"agree": 3, "disagree": 0}, "on_each_pair's_order": {"agree": 1, "disagree": 2}, "mean_difference": 175.0, "mean_absolute_difference_as_percent_of_the_mean_size": 34.6, "mean_absolute_difference_in_changes_between_members_as_percent_of_their_mean_size": 125.0}, "optB88-vdW against rev-vdW-DF2": {"on_each_member's_sign": {"agree": 3, "disagree": 0}, "on_each_pair's_order": {"agree": 3, "disagree": 0}, "mean_difference": 0.0, "mean_absolute_difference_as_percent_of_the_mean_size": 0.0, "mean_absolute_difference_in_changes_between_members_as_percent_of_their_mean_size": 0.0}}}, {"quantity": "the width of the film's window of self-limited growth up to 400 °C, in K (25 for each temperature in it)", "methods_and_checks": ["Our own mean-field simulations of thermal ALD on one face of the film, every 25 °C from 50 to 650 °C, with rate constants from plane-wave DFT: rev-vdW-DF2's structures and vibrations, and each functional's single points. Doses are 10 Pa of the precursor for 2 s and 100 Pa of each co-reactant for 10 s. optB88-vdW is close kin to rev-vdW-DF2, and RPBE has no dispersion, which can give a molecule a false barrier to landing. The model has only the film's own surface and buries free carbon only where a quantity says so, so it can miss the decomposition that ends a real window. It assumes that by-products never return, so that an uphill cycle can run, that a dose of Si or B limits itself, and that just one layer of a compound film can react in a cycle, and mixes freely. It also assumes that H and a co-reactant's own species don't crowd the precursor's, though in DFT's layers they do. Many windows rest on that, so a note gives rev-vdW-DF2's value with shared crowding where it differs. Each cycle has its own list of steps, whose choice can change a carbon-bearing precursor's growth hundreds of times, and decide whether there is any. A full layer can jam, since a step's products need their whole size in it, which can give a false lack of growth. Growth can be very sensitive to those sizes: making one residue 7% smaller cut one cycle's a hundredfold, and giving fragments that differ only in H their own sizes, in place of one, moved some onsets by over 200 K, in several functionals alike. Growth counts as the film's where it's near its composition, the precursor doesn't go on depositing with its residues, and no one foreign solid stays favoured, with over one atom a nm² of its foreign elements on the face, through all the doses (in unlimited growth, the precursor's) of the last cycle, or of most of the last ones where they swing. One usually is after some dose, so a real film may be impure. Growth doesn't count as self-limited where a longer dose of the precursor, or of a co-reactant with Al or Zn, was found to raise the deposit steeply, to several layers. All four functionals put every checked deposition from a halide, a carbonyl or RuO4 too far uphill, by about half of its enthalpy's mean size, so a lack of growth, or etching, may be false even where they agree. This model missed our pass mark against published processes (70% of each outcome right, and temperatures within 50 K, better than guessing their median and 75% in order). So did an earlier version, whose cases guided its changes. It ran at its own doses, on flat faces, and is fitted to no case, but wasn't built blind to any. Growth counted, self-limited or not, at any temperature that the paper tried, unless one foreign solid stayed favoured. The figures are rev-vdW-DF2's. Its new cases are too few for a pass. Of 6 processes that grew the metal, it grew it in 3, but all of those are just old cases with one more dose. In 6 that grew an oxide or a nitride, it grew no metal, but nothing else either. For 7 precursors, its temperatures of decomposition were a mean 219 K from the published ones (42% of the absolute temperature; +162 K with its sign), or 120 K (23%; +40 K) if their carbon can become graphite, against 85 K for guessing their median. Many of the published ones are only upper bounds, and one is disputed. On the old cases, which are no test of the changes, it grew the metal in 19 of the 24 that did (RPBE in 4, and rev-vdW-DF2 in 2 if every adsorbate crowds every other), and wrongly in 3 of the 11 that didn't. It was off by 78 K (16%; +58 K) in 18 lowest reported temperatures of growth, against 47 K for guessing, and by 267 K (50%; +255 K) in 8 of decomposition, or 126 K (24%; +37 K) with graphite, against 86 K. Temperatures outside 50 to 650 °C count as those ends, and without graphite 9 of the 15 precursors didn't decompose below 650 °C. Most of the processes that grew the metal burn the ligands of Ru, Rh or Ir, and none confirms the model's growth from a chloride, or of a silicide or an aluminide. The model also missed our pass mark on published processes for Co, Cu, Ni, Pt, W and four nitrides, with no silicide or aluminide among them. They were listed beforehand, but the model was then changed after runs on closely related cycles, and a few weren't calculated. In rev-vdW-DF2 it grew the metal in 13 of 15 that did (7 if every adsorbate crowds every other, and 4 in RPBE), though two of those were only a Cu precursor's own decomposition. The count stayed at 13 until more of nitrogen's steps were added, which made it 14, but that came after these results had been seen, so the gain is no test. It grew the metal in just 2 of 12 more that had been set aside as poorer tests. It grew a conducting nitride in 2 of 10 that did, and only from 450 °C. Of 28 that gave an oxide, another nitride or nothing, it wrongly grew the conductor in 11 (4 with that crowding), and nothing in 14. With O₂ or O₃ as the only co-reactant, all 12 processes of Co, Cu, Ni and W really gave oxides, but it gave the metal in 7. It was off by a mean 122 K (23% of the absolute temperature; +89 K with its sign) in 11 lowest reported temperatures of growth, most of all on the nitrides, against 79 K for guessing their median. In 11 temperatures of decomposition, many only bounds and none on Cu or Ni, it was off by 264 K (51%; +264 K), or 135 K (26%; +84 K) with graphite, against 66 K. Those figures count as 650 °C the 2 that didn't grow below that, and the 7 that didn't decompose (1 with graphite)."], "members": [{"member": "Ir(100)", "note": "With shared crowding, 25 K. The precursor's own deposition leaves 25 K of rev-vdW-DF2's window if its carbon can also become graphite with no barrier. At 350 °C rev-vdW-DF2 favours solid C after Ir(EtCp)(chd), by 0.88 eV an atom. The model keeps such atoms on top, for another dose to remove, so a real film may be less pure, or that solid. The precursor's carbon has no sink in the model's main runs, so any that stays shuts the face, and limits the growth by assumption. A lack of deposition by the precursor alone, or a window's upper end, is therefore no sign that it's stable. In the other limit, if its carbon can also become graphite with no barrier, which may be too easy, the precursor alone first goes on depositing at 300 °C in rev-vdW-DF2. Only bare C atoms and chains become graphite, so any other fragments can jam the face, and delay that by over 100 K.", "rev-vdW-DF2": 150.0, "r²SCAN+rVV10": 100.0, "optB88-vdW": 175.0, "RPBE": 0.0}, {"member": "Ir(111)", "note": "The precursor's carbon has no sink in the model's main runs, so any that stays shuts the face, and limits the growth by assumption. A lack of deposition by the precursor alone, or a window's upper end, is therefore no sign that it's stable. In the other limit, if its carbon can also become graphite with no barrier, which may be too easy, the precursor alone first goes on depositing at 350 °C in rev-vdW-DF2. Only bare C atoms and chains become graphite, so any other fragments can jam the face, and delay that by over 100 K.", "rev-vdW-DF2": 0.0, "r²SCAN+rVV10": 100.0, "optB88-vdW": 0.0, "RPBE": 0.0}, {"member": "Ir(211)", "note": "With shared crowding, 100 K. The precursor's own deposition leaves 275 K of rev-vdW-DF2's window if its carbon can also become graphite with no barrier. At 250 °C rev-vdW-DF2 favours solid C after Ir(EtCp)(chd), by 0.80 eV an atom. The model keeps such atoms on top, for another dose to remove, so a real film may be less pure, or that solid. At 525 to 575 °C in rev-vdW-DF2 the deposit rises in step with the precursor's dose, though the precursor alone deposits almost nothing. That run has only the shared steps, and may crowd the precursor's own O, N or Si differently, so either result may be false. In the model all sites are alike, and each fragment and top has the best place that was found, so on this face every site can act as the step's edge, and the terraces have no paths of their own. As the precursor lands, a ligand already lets go of much of its hold on the metal, so its binding includes that, and its first barriers aren't those of the whole molecule. Whether a search finds such a form is partly chance, and can make similar precursors' binding differ by over 2 eV. The precursor's carbon has no sink in the model's main runs, so any that stays shuts the face, and limits the growth by assumption. A lack of deposition by the precursor alone, or a window's upper end, is therefore no sign that it's stable. In the other limit, if its carbon can also become graphite with no barrier, which may be too easy, the precursor alone first goes on depositing at 50 °C in rev-vdW-DF2. Only bare C atoms and chains become graphite, so any other fragments can jam the face, and delay that by over 100 K. Growth counts as self-limited at 75 to 500 °C in rev-vdW-DF2; 175 to 400 °C in optB88-vdW; 450 to 650 °C in RPBE, though it's unlimited at a lower temperature. Only thresholds tell the two apart, so it may still rise in step with the dose. ", "rev-vdW-DF2": 300.0, "r²SCAN+rVV10": 100.0, "optB88-vdW": 175.0, "RPBE": 0.0}], "agreement": {"margin": 25.0, "all methods but RPBE": {"on_each_member's_sign": {"agree": 2, "disagree": 0, "too_close_to_tell": 1}, "on_each_pair's_order": {"agree": 0, "disagree": 0, "too_close_to_tell": 3}}, "all methods": {"on_each_member's_sign": {"agree": 0, "disagree": 0, "too_close_to_tell": 3}, "on_each_pair's_order": {"agree": 0, "disagree": 0, "too_close_to_tell": 3}}, "r²SCAN+rVV10 against rev-vdW-DF2": {"on_each_member's_sign": {"agree": 2, "disagree": 0, "too_close_to_tell": 1}, "on_each_pair's_order": {"agree": 0, "disagree": 0, "too_close_to_tell": 3}, "mean_difference": -50.0, "mean_absolute_difference_as_percent_of_the_mean_size": 77.8, "mean_absolute_difference_in_changes_between_members_as_percent_of_their_mean_size": 100.0}, "optB88-vdW against rev-vdW-DF2": {"on_each_member's_sign": {"agree": 2, "disagree": 0, "too_close_to_tell": 1}, "on_each_pair's_order": {"agree": 2, "disagree": 0, "too_close_to_tell": 1}, "mean_difference": -33.3, "mean_absolute_difference_as_percent_of_the_mean_size": 33.3, "mean_absolute_difference_in_changes_between_members_as_percent_of_their_mean_size": 50.0}, "RPBE against rev-vdW-DF2": {"on_each_member's_sign": {"agree": 0, "disagree": 0, "too_close_to_tell": 3}, "on_each_pair's_order": {"agree": 0, "disagree": 0, "too_close_to_tell": 3}, "mean_difference": -150.0, "mean_absolute_difference_as_percent_of_the_mean_size": 100.0, "mean_absolute_difference_in_changes_between_members_as_percent_of_their_mean_size": 100.0}}}]}